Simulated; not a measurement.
{"reaction": "TaF5 + SiHCl3 → Ta(SiCl3)F4 + HF", "what": "Silylation in the gas: the SiCl3 of SiHCl3 takes the place of F on Ta, and that leaves with its H.", "about": "One reaction of two uncharged molecules in the gas. The first is a precursor for atomic layer or chemical vapour deposition, a fragment of one or the product of its earlier exchanges, and the other a co-reactant, etchant, by-product or radical that it may meet. Such reactions run where doses overlap, and are only analogues of those on a surface. The reaction was listed by rule, so the same pair may react faster in another way, and its molecules may never have been made. Each is taken as a monomer, though some, such as BH3 and many of Al's, dimerise. Formulas show which atoms are joined, and no multiple bonds.", "method": {"program": "PySCF 2.15.1, in Gaussian basis sets with density fitting. Elements beyond Kr have scalar-relativistic core potentials, and lighter ones no relativity.", "search": "The learned potential OrbMol-v2 searched each molecule's shapes, conformers and spins. It sought the path from random guesses with the bonds half made, and by drawing the free molecules together, and followed each saddle down on both sides. Isomers of one complex are taken to interconvert freely.", "structures": "The lowest few forms of each molecule and the lowest path's saddles were relaxed in ωB97X-D3(BJ), in def2-TZVP with def2-SVP on C and H. So were that path's intermediates, and the reactants' complex and the deepest one where the potential binds them by over 34 kJ/mol, in one whole spin. That functional also gave the harmonic vibrations (by finite differences), the dipoles, the Mayer bond orders and the Hirshfeld charges, whose free atoms are spherical, spin-restricted Hartree–Fock ones.", "energies": "Single points on those structures in def2-TZVPD, with no counterpoise correction. ωB97M-V is the main method, and each molecule has the spin that is lowest in it. Open shells are unrestricted, and so is a singlet saddle, pair's complex or molecule with a partly filled d shell, where ωB97X-D3(BJ) finds that lower. Those states were tested for stability only in that functional, from which the others start. The d⁰ molecules of Cr, Ru and Os were tested too, unless a doubt says otherwise, but are taken as open shells only where all four functionals prefer that by 8 kJ/mol or more, since exact exchange favours it. Other singlet molecules are restricted and untested. r²SCAN has no exact exchange, and usually puts barriers too low. Spin–orbit coupling is left out, but for the levels of free O, OH and halogen atoms, which are from separate first-order PBE0 runs in our DFT code.", "CCSD(T)": "On restricted Hartree–Fock orbitals with a frozen core, in def2-TZVPP, plus MP2's change on going to def2-QZVPP. It isn't extrapolated to a complete basis. Transition metals' outer s and p shells, and the d shells of Ga to Br and In to I, are correlated in these valence bases with no counterpoise correction, which overbinds their saddles and complexes (by up to 26 kJ/mol, or 39%, in a few tests in MP2).", "thermal_terms": "Ideal gases at 1 bar, of rigid rotors with unscaled harmonic vibrations, each in one conformer. The entropy of modes under about 100 cm⁻¹ is damped by Grimme's formula. All the methods share these terms.", "rates": "Transition-state theory from the free reactants over each saddle, with Eckart's tunnelling. That is in series with their meeting, as hard spheres 5 Å across, and with the products' parting, by detailed balance with such a meeting (or for a single product, with its falling apart at kT/h). They're forward rates, in the limit of high pressure, with any complex in a steady state. An error of 10 kJ/mol changes one eightfold at 300 °C. The shared entropies' error can be tenfold too, and isn't in the spread."}, "known_errors": ["Against measurements on small molecules, ωB97M-V missed three of our five marks. Its reaction enthalpies are off by 7 kJ/mol on average (8%) in 27 cases with no transition metal, which passed, and by 20 (24%) in 14 with one, which missed. Its 16 rates of abstraction are off threefold on average, which passed. Its 12 other rates are off twentyfold, and their changes between like cases by 106%, which missed. The worst are its only two of transition metals: Ti(NMe2)4 with NH3 is ten million times too slow, for no known reason, and Fe(CO)4 with H2, which changes spin, 20,000 times too fast. Its 20 activation energies are off by 7 kJ/mol (42%), which missed. In that order CCSD(T), which lacks that Ti case, is off by 6%, 16%, elevenfold, eightfold and 21%. Four more cases have no calculated rate. Nearly all the rates are of silanes and germanes, and none is of Mo, W, Ru, Rh or Ir, nor of an exchange between centres, a silylation, an addition to an oxo or a transfer of O.", "In 47 random cases with a rate, most of them small, a separate search from other random starts gave one over ten times higher in 1 (2%), by 300,000 times, and over ten times lower in 2.", "DFT refines only the potential's lowest saddle for a stage, unless that fails. "], "molecules": {"TaF5": {"spin": "singlet", "reacting_bonds": ["Ta–F 1.85 Å, order 1.07"], "charges_e": ["Ta +1.04"], "dipole_D": 0.01, "symmetry_number": 6}, "SiHCl3": {"spin": "singlet", "reacting_bonds": ["H–Si 1.47 Å, order 0.94"], "dipole_D": 0.83, "symmetry_number": 3}, "Ta(SiCl3)F4": {"spin": "singlet", "reacting_bonds": ["Ta–Si 2.61 Å, order 0.89"], "charges_e": ["Ta +0.84"], "dipole_D": 1.06, "symmetry_number": 2}, "HF": {"spin": "singlet", "reacting_bonds": ["H–F 0.93 Å, order 0.97"], "dipole_D": 1.9, "symmetry_number": 1}}, "reaction_enthalpy_at_298_K_kJ_mol": {"ωB97M-V": 179.9, "PW6B95-D3(BJ)": 171.1, "PBE0-D3(BJ)": 164.9, "r²SCAN-D4": 184.5, "CCSD(T)": 180.1, "range": "19.6 kJ/mol, 11% of their mean size", "signs": "agree"}, "of_which_zero_point_kJ_mol": -2.5, "reaction_entropy_at_298_K_J_mol_K": -9.0, "ωB97M-V_reaction_free_energy_at_1_bar_kJ_mol": {"100 °C": 184.1, "200 °C": 186.1, "300 °C": 188.0, "400 °C": 190.1}, "paths": [{"whole_spin": "singlet", "tries": 192, "path": "The lowest found. A lower one may exist.", "stages": [{"saddle_between": "the reactants' complex and the products' complex, by descents in DFT", "imaginary_mode_cm-1": "306i", "enthalpy_over_the_free_reactants_at_298_K_kJ_mol": {"ωB97M-V": 174.9, "PW6B95-D3(BJ)": 164.1, "PBE0-D3(BJ)": 159.3, "r²SCAN-D4": 159.7, "CCSD(T)": 179.5, "range": "20.2 kJ/mol, 12% of their mean size", "signs": "agree"}, "of_which_zero_point_kJ_mol": -1.3, "entropy_at_298_K_J_mol_K": -171.6, "parting": ["Ta–F 2.21 Å, order 0.40", "H–Si 1.94 Å, order 0.28"], "forming": ["Ta–Si 2.81 Å, order 0.46", "H–F 1.07 Å, order 0.58"], "other_bonds_between_the_two": ["Ta–Cl 2.72 Å, order 0.33"], "charge_on_the_first_reactants_atoms_e": -0.13, "structure_Å": "Ta 0.00 0.00 0.00; F 1.71 0.65 0.23; F 0.01 1.89 -1.16; F 0.21 -0.85 -1.66; F -0.90 0.99 1.31; F 0.39 -1.47 1.06; Cl -3.07 -0.26 -3.02; Si -2.54 0.34 -1.16; H -0.98 1.49 -1.28; Cl -4.07 1.39 -0.34; Cl -2.32 -1.41 0.01"}], "lowest_complexes_found": [{"what": "the products' complex", "enthalpy_over_the_free_reactants_at_298_K_kJ_mol": {"ωB97M-V": 129.5, "PW6B95-D3(BJ)": 126.9, "PBE0-D3(BJ)": 119.0, "r²SCAN-D4": 129.9, "range": "10.9 kJ/mol, 9% of their mean size", "signs": "agree"}, "entropy_at_298_K_J_mol_K": -146.9, "parting": ["Ta–F 2.28 Å, order 0.30", "H–Si 2.65 Å, order 0.00"], "forming": ["Ta–Si 2.69 Å, order 0.81", "H–F 0.98 Å, order 0.78"], "charge_on_the_first_reactants_atoms_e": -0.09}]}], "rates": {"°C": [100, 200, 300, 400], "log10_rate_constant_cm3_per_molecule_and_s": {"ωB97M-V": [-39.9, -34.6, -31.1, -28.7], "PW6B95-D3(BJ)": [-38.4, -33.4, -30.2, -27.8], "PBE0-D3(BJ)": [-37.8, -32.9, -29.7, -27.5], "r²SCAN-D4": [-37.8, -33.0, -29.8, -27.5], "CCSD(T)": [-40.6, -35.1, -31.6, -29.0], "range": [2.8, 2.2, 1.9, 1.5]}, "ωB97M-V_log10_chance_per_collision": [-30.3, -25.0, -21.6, -19.2], "ωB97M-V_limited_at_300_°C_by": "a saddle", "ωB97M-V_tunnelling_factor_at_the_highest_saddle": [1.0, 1.0, 1.0, 1.0]}, "run_times": ["search over shapes, conformers and spins, with the learned potential OrbMol-v2, 4 runs (2 to 9 atoms): 12 to 28 s each on 4 vCPUs (AMD EPYC).", "ωB97X-D3(BJ) relaxations and vibrations, and single points in four functionals, in PySCF, 2 runs (5 to 6 atoms): 83 to 149 s each on 8 vCPUs (AMD EPYC, Intel Xeon).", "ωB97X-D3(BJ) relaxations and vibrations, and single points in four functionals, in PySCF (9 atoms): 843 s on 16 vCPUs (Intel Xeon).", "ωB97X-D3(BJ) relaxations and vibrations, and single points in four functionals, in PySCF (2 atoms): 10 s on 4 vCPUs (AMD EPYC).", "search for a reaction's path, with the learned potential OrbMol-v2, 2 runs (11 atoms): 253 to 575 s each on 16 vCPUs (AMD EPYC).", "ωB97X-D3(BJ) saddle search and vibrations, and single points in four functionals, in PySCF (11 atoms): 2,215 s on 16 vCPUs (AMD EPYC).", "ωB97X-D3(BJ) relaxation of a complex, its vibrations, and single points in four functionals, in PySCF (11 atoms): 1,003 s on 16 vCPUs (AMD EPYC).", "CCSD(T) in a triple-zeta basis, and MP2 in that and a quadruple-zeta one, in PySCF (11 atoms): 5,208 s on 32 vCPUs (AMD EPYC).", "CCSD(T) in a triple-zeta basis, and MP2 in that and a quadruple-zeta one, in PySCF (6 atoms): 641 s on 8 vCPUs (AMD EPYC).", "CCSD(T) in a triple-zeta basis, and MP2 in that and a quadruple-zeta one, in PySCF, 2 runs (2 to 5 atoms): 4 to 143 s each on 4 vCPUs (AMD EPYC).", "CCSD(T) in a triple-zeta basis, and MP2 in that and a quadruple-zeta one, in PySCF (9 atoms): 2,387 s on 16 vCPUs (AMD EPYC)."]}